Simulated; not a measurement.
{"material": "P4/mmm TaRu(110) on R-3 Y₆WO₁₂(10-11)", "family": "metals on semiconductors and insulators", "design": {"substrate": "Y6WO12", "film": "TaRu", "fit": 1}, "method": "One abrupt interface between two stoichiometric slabs in vacuum, at 0 K, with the film strained to the substrate. Indices are on the axes of each space group's standard setting. Each crystal was relaxed beforehand in r²SCAN+rVV10 in VASP. The learned potential PET-MAD ranked its faces and endings, and with D3 chose the arrangement, and but for magnetic metals and some other magnets set the film's thinning and inner displacements and each slab's far face, which DFT holds as they are. r²SCAN+rVV10 in our DFT code (PAW, 480 eV, dipole correction) relaxed up to 6 Å on each side of the interface, and the same atoms of each slab alone, for up to three pairs of endings. The values are those of the pair with the highest work of separation less the cost of its two cuts, which is the potential's less what the bare slabs gain in DFT. Band edges are those of the unstrained bulk crystals in HSE06, plus any spin–orbit shift from r²SCAN in VASP, lined up by the atoms' potentials in each slab's middle, and followed to the interface along any field there.", "check_against_measurements": {"summary": "The barriers were compared with published measurements on 249 pairs, whatever face was measured and with a pair's two barriers related by its measured gap, and were 0.45 eV off for electrons and 0.53 for holes (root mean square), with the largest misses on wide gaps. Their differences between two substrates under one metal beat predicting none, though for electrons only narrowly without the gaps of over 5 eV, but those between two metals on one substrate didn't: they were 0.44 eV off against 0.38, though 70% of those measured at 0.2 eV or more had the right sign. The works were compared with those of 62 pairs, mostly from liquid drops on ceramics or glass and then raised by 28% (the median by which the solid metals' calculated surface energies exceed their liquids' measured surface tensions), and were 0.76 J/m² too high on average, most of all on nitrides, SiC and diamond, and their differences were worse than predicting none (1.04 against 0.54 J/m²). The dipole is unchecked. Where two metals' barriers were calculated to differ by 0.65 eV or more, the measured difference was typically a third of that, so a ranking of metals is the calculation's, and may not hold in real contacts. The 25 electron barriers that were calculated at 0.6 eV or less, with 1.5 eV or more for holes, were 0.5 eV too low on average. About a fifth of the library was added after this comparison: most of its magnets, ordered alloys and semimetals, every crystal of over 24 atoms, and those with Pr, Nd or a noble gas. Eleven electron barriers with those metals, seven of them Cr's, were then 0.77 eV off, or 0.43 without Cr on BN, which was 2.2 eV too low. Three more were stopped unfinished.", "properties": {"electron barrier": {"bar": "missed, with an error in a change of substrate of 0.63 eV, against a bar of 0.40 and 1.31 for predicting no change", "least_change_taken_as_resolved": "0.65 eV"}, "hole barrier": {"bar": "missed, with an error in a change of substrate of 0.80 eV, against a bar of 0.40 and 1.71 for predicting no change", "least_change_taken_as_resolved": "0.8 eV"}}, "failed": {"a barrier's change between two metals on one substrate": "an error of 0.44 eV, against a bar of 0.40 and 0.38 for predicting no change", "work of separation": "an error in a change of 1.04 J/m², against a bar of 0.45 and 0.54 for predicting no change"}}, "known_limit": "Against measurements of liquid metals on crystals with a gap, this method's works of separation did worse than predicting no change. They are those of ideal, clean faces, and can be many times the measured ones, above all on diamond, SiC and nitrides.", "warnings": ["Nothing tests how far the two crystals would react in time, or whether this interface could be grown. Other faces, endings or oxygen contents can give very different values."], "caution": "Some of these results are doubtful; see the notes after them.", "substrate": {"formula": "Y6WO12", "space_group": "R-3", "lattice_lengths_A": [9.737, 9.737, 9.293], "face": "(10-11)", "cells_in_the_ending": 1, "outer_planes_before_relaxing": "YO, YO₂ at 0.7 Å, YO₂ at 1.8 Å, YO at 2.5 Å", "on_the_relaxed_bare_face": "each element's outermost atom lies at a depth of 0.0 Å for O, 0.1 Å for Y and 4.3 Å for W", "hse06_gap_eV": 4.42, "r2scan_rvv10_gap_without_spin_orbit_coupling_eV": 3.46, "spin_orbit_coupling_included": true, "bare_ionisation_energy_eV": 5.28, "bare_electron_affinity_eV": 0.86}, "film": {"formula": "TaRu", "space_group": "P4/mmm", "lattice_lengths_A": [3.042, 3.042, 3.378], "face": "(110)", "cells_in_the_ending": 1, "outer_planes_before_relaxing": "TaRu, TaRu at 2.2 Å", "on_the_relaxed_bare_face": "each element's outermost atom lies at a depth of 0.0 Å for Ta and 0.4 Å for Ru", "note": "The lattice lengths are the unstrained crystal's, and the bare levels the strained film's.", "bare_work_function_eV": 4.66}, "fit": "6 cells of TaRu(110) on 2 of Y₆WO₁₂(10-11), with [1-10] along [10-1-2], in 81.5 Å² and 186 atoms; the film is strained by −2.8% and −3.9% in the plane and +4.7% along its normal", "values": {"electron_barrier_eV": 0.27, "hole_barrier_eV": 4.15, "work_of_separation_J_per_m2": 2.64, "shortest_distance_across_A": 1.9, "interface_dipole_eV": 3.52}, "standard_errors": {"electron_barrier_eV": 0.2, "hole_barrier_eV": 0.2, "interface_dipole_eV": 0.2}, "definitions": {"electron_barrier_eV": "The substrate's conduction edge less the Fermi level.", "hole_barrier_eV": "The Fermi level less the substrate's valence edge.", "work_of_separation_J_per_m2": "The energy to part the interface into two relaxed slabs, with the film still strained.", "shortest_distance_across_A": "The shortest distance between an atom of the substrate and one of the film.", "interface_dipole_eV": "How far joining raises the film's levels against the substrate's, from where a common vacuum level puts them.", "standard_errors": "Rough allowances for tied endings, a field in a slab, charge in r²SCAN's bands or a semimetal's gap on the k-mesh. They aren't statistical, and leave out the method's own error."}, "search": ["the learned potential PET-MAD, with D3's dispersion, relaxed 30 placings of 3 pairs of endings, and has a work of separation of 2.96 J/m² for this one", "Y₆WO₁₂ ends, before relaxing and in one cell of its face, in YO, YO₂ at 0.7 Å, YO₂ at 1.8 Å, YO at 2.5 Å", "TaRu ends, before relaxing and in one cell of its face, in TaRu, TaRu at 2.2 Å"], "other_endings": ["in the same DFT with Y₆WO₁₂ ending in YO₂, YO at 0.8 Å, YO at 1.7 Å, O₂ at 2.4 Å, which ranks 0.28 J/m² behind: electron barrier 0.30 eV, hole barrier 4.12 eV, dipole +1.60 eV and work of separation 2.20 J/m², with a bare ionisation energy of 7.17 eV for Y₆WO₁₂ and Ta–O nearest across (its joined cell's furthest atom, of O, moved 1.56 Å; less sure, for a rearranged joined cell)", "in the same DFT with Y₆WO₁₂ ending in YO, O₂ at 0.8 Å, WO at 1.2 Å, O at 1.6 Å, which ranks 0.36 J/m² behind: electron barrier 0.35 eV, hole barrier 4.07 eV, dipole +1.41 eV and work of separation 2.28 J/m², with a bare ionisation energy of 7.32 eV for Y₆WO₁₂ and Ta–O nearest across (its joined cell's furthest atom, of O, moved 0.90 Å; less sure, for a field in a slab)"], "bonding": "shortest distance across 1.90 Å (Ta–O, the film's atom first); contacts within 1.17 times their covalent radii and 0.7 Å of both atoms' shortest: Ta–O 6.1 per nm² at 1.90–2.19 Å, Ru–Y 6.1 per nm² at 2.80–3.38 Å, Ta–Y 3.7 per nm² at 3.14–3.53 Å", "structure": {"cell_A": [[5.452, 6.345, 0.0], [-7.385, 6.345, 0.0], [0.0, 0.0, 44.8]], "symbols": "O Y O O W O O Y O O Y Y O O O O Y Y O O Y O O W O O Y O O Y Y O O O O Y Y O O Y O O W O O Y O O Y Y O O O O Y Y O O Y O O W O O Y O O Y Y O O O O Y Y O O Y O O W O O Y O O Y Y O O O O Y Y O O Y O O W O O Y O O Y Y O O O O Y Y O Ta Ru Ta Ru Ta Ru Ta Ru Ta Ru Ta Ru Ta Ru Ta Ru Ta Ru Ta Ru Ta Ru Ta Ru Ta Ru Ta Ru Ta Ru Ta Ru Ta Ru Ta Ru Ta Ru Ta Ru Ta Ru Ta Ru Ta Ru Ta Ru Ta Ru Ta Ru Ta Ru Ta Ru Ta Ru Ta Ru Ta Ru Ta Ru Ta Ru Ta Ru Ta Ru Ta Ru", "substrate_atoms": 114, "positions_from_the_learned_potential_A": [[-0.96, 5.7, 6.51], [-2.74, 6.56, 6.89], [-3.51, 8.95, 6.79], [-5.14, 7.38, 7.93], [-4.84, 9.18, 7.99], [2.63, 4.83, 7.91], [0.69, 3.16, 8.12], [0.17, 5.49, 8.34], [-1.84, 6.79, 8.78], [-4.08, 9.22, 9.66], [-1.74, 8.72, 9.76], [3.5, 5.38, 10.16], [-1.84, 10.87, 10.21], [1.4, 6.01, 10.43], [-2.72, 7.33, 11.31], [0.58, 2.51, 11.46], [-4.83, 7.92, 11.57], [0.58, 4.65, 12.04], [2.96, 4.23, 12.15], [-6.11, 6.64, 12.89], [-1.62, 7.81, 13.1], [-2.01, 10.15, 13.54], [-4.08, 8.53, 13.8], [-3.87, 10.44, 14.0], [3.74, 6.01, 14.19], [1.66, 4.38, 14.45], [-5.15, 6.72, 14.89], [0.31, 1.55, 15.1], [-3.31, 10.31, 15.84], [0.04, 3.54, 15.95], [-1.91, 6.52, 16.42], [0.1, 5.68, 16.55], [-4.01, 7.17, 16.69], [-1.79, 8.49, 17.54], [1.49, 3.64, 17.69], [-3.89, 9.14, 17.81], [1.55, 5.78, 18.28], [3.92, 5.35, 18.39], [-5.14, 7.76, 19.14], [0.32, 2.56, 19.31], [-0.1, 4.9, 19.71], [-3.12, 9.66, 20.08], [4.48, 5.23, 20.22], [-1.76, 7.11, 20.43], [2.62, 5.46, 20.7], [-4.17, 7.89, 21.11], [1.21, 2.6, 21.35], [-2.32, 11.48, 22.14], [1.05, 4.56, 22.14], [-0.01, 1.19, 22.74], [-5.32, 6.86, 22.73], [-2.9, 8.38, 23.1], [0.35, 3.18, 23.96], [2.39, 4.63, 24.03], [-2.87, 10.44, 24.15], [-3.88, 6.71, 24.37], [-1.3, 6.19, 24.51], [-1.92, 12.04, 6.51], [3.68, 6.56, 6.89], [-2.55, 2.61, 6.79], [1.28, 7.38, 7.93], [1.58, 9.18, 7.99], [-3.79, 4.83, 7.91], [-0.28, 9.51, 8.12], [-6.25, 5.49, 8.34], [4.57, 6.79, 8.78], [-3.11, 2.87, 9.66], [-0.77, 2.38, 9.76], [-2.92, 5.38, 10.16], [-0.88, 4.53, 10.21], [-5.02, 6.01, 10.43], [3.7, 7.33, 11.31], [-0.38, 8.86, 11.46], [1.59, 7.92, 11.57], [-0.39, 11.0, 12.04], [-3.46, 4.23, 12.15], [0.31, 6.64, 12.89], [-0.65, 1.46, 13.1], [-1.04, 3.81, 13.54], [2.33, 8.53, 13.8], [-2.9, 4.09, 14.0], [-2.68, 6.01, 14.19], [-4.76, 4.38, 14.45], [1.27, 6.72, 14.89], [-0.66, 7.9, 15.1], [-2.34, 3.96, 15.84], [-0.93, 9.88, 15.95], [4.51, 6.52, 16.42], [-6.32, 5.68, 16.55], [2.41, 7.17, 16.69], [-0.82, 2.14, 17.54], [0.52, 9.98, 17.69], [-2.93, 2.79, 17.81], [-4.87, 5.78, 18.28], [-2.5, 5.35, 18.39], [1.27, 7.76, 19.14], [-0.66, 8.93, 19.33], [-1.05, 11.28, 19.81], [-2.2, 3.29, 20.05], [-1.94, 5.17, 20.18], [-0.82, 0.79, 20.48], [-3.8, 5.53, 20.65], [2.24, 7.86, 21.11], [0.14, 8.98, 21.49], [-1.22, 5.04, 22.02], [-5.37, 4.71, 22.14], [-1.0, 7.34, 22.52], [1.05, 6.71, 22.61], [-2.13, 2.01, 22.96], [-0.71, 11.02, 24.48], [-3.65, 4.81, 23.42], [-1.86, 3.92, 24.04], [2.27, 6.86, 24.36], [4.46, 6.62, 24.66], [0.32, 2.32, 38.29], [0.45, 4.97, 38.03], [4.41, 7.08, 35.97], [-0.92, 3.38, 35.91], [0.32, 2.32, 33.66], [3.17, 8.13, 33.7], [4.4, 7.07, 31.41], [-0.78, 3.23, 31.39], [0.35, 2.34, 29.01], [3.15, 8.13, 29.21], [4.52, 7.01, 26.55], [-0.95, 3.42, 27.01], [3.05, 5.49, 38.29], [3.18, 8.14, 38.03], [1.68, 3.9, 35.97], [1.81, 6.55, 35.91], [3.04, 5.49, 33.66], [0.45, 4.96, 33.7], [1.67, 3.89, 31.43], [1.8, 6.56, 31.43], [2.99, 5.46, 29.02], [0.53, 4.85, 29.25], [1.28, 3.61, 25.64], [1.73, 6.52, 27.07], [-2.14, 4.44, 38.29], [-2.01, 7.08, 38.03], [1.94, 9.19, 35.97], [-3.38, 5.49, 35.91], [-2.14, 4.43, 33.66], [0.71, 10.25, 33.7], [-3.38, 2.95, 31.44], [-3.56, 5.63, 31.44], [-2.04, 4.56, 29.12], [0.92, 10.06, 29.28], [1.93, 9.14, 26.97], [-3.43, 5.5, 27.13], [0.58, 7.61, 38.29], [0.72, 10.25, 38.03], [-0.78, 6.02, 35.97], [-0.65, 8.66, 35.91], [0.58, 7.6, 33.66], [-2.02, 7.07, 33.7], [-0.9, 5.88, 31.43], [-0.48, 8.51, 31.45], [0.45, 7.44, 29.14], [-2.21, 7.2, 29.3], [-0.93, 6.12, 26.38], [-0.67, 8.63, 27.15], [-4.6, 6.55, 38.29], [-4.47, 9.2, 38.03], [-0.52, 11.31, 35.97], [-5.84, 7.61, 35.91], [-4.61, 6.55, 33.66], [-1.75, 12.36, 33.7], [-0.63, 11.18, 31.43], [-5.84, 7.58, 31.43], [-4.79, 6.37, 29.15], [-1.93, 12.52, 29.21], [-0.51, 11.16, 26.33], [-5.83, 7.58, 26.96], [-1.88, 9.72, 38.29], [-1.75, 12.37, 38.03], [-3.24, 8.13, 35.97], [-3.11, 10.78, 35.91], [-1.88, 9.72, 33.66], [-4.48, 9.19, 33.7], [-3.16, 8.28, 31.44], [-3.26, 10.9, 31.39], [-1.73, 9.88, 29.16], [-4.45, 9.14, 29.26], [-3.33, 8.23, 27.06], [-3.05, 10.77, 27.12]], "relaxed_positions_A": [[-0.96, 5.7, 6.51], [-2.74, 6.56, 6.89], [-3.51, 8.95, 6.79], [-5.14, 7.38, 7.93], [-4.84, 9.18, 7.99], [2.63, 4.83, 7.91], [0.69, 3.16, 8.12], [0.17, 5.49, 8.34], [-1.84, 6.79, 8.78], [-4.08, 9.22, 9.66], [-1.74, 8.72, 9.76], [3.5, 5.38, 10.16], [-1.84, 10.87, 10.21], [1.4, 6.01, 10.43], [-2.72, 7.33, 11.31], [0.58, 2.51, 11.46], [-4.83, 7.92, 11.57], [0.58, 4.65, 12.04], [2.96, 4.23, 12.15], [-6.11, 6.64, 12.89], [-1.62, 7.81, 13.1], [-2.01, 10.15, 13.54], [-4.08, 8.53, 13.8], [-3.87, 10.44, 14.0], [3.74, 6.01, 14.19], [1.66, 4.38, 14.45], [-5.15, 6.72, 14.89], [0.31, 1.55, 15.1], [-3.31, 10.31, 15.84], [0.04, 3.54, 15.95], [-1.91, 6.52, 16.42], [0.1, 5.68, 16.55], [-4.01, 7.17, 16.69], [-1.79, 8.49, 17.54], [1.49, 3.64, 17.69], [-3.89, 9.14, 17.81], [1.55, 5.78, 18.28], [3.92, 5.35, 18.39], [-5.14, 7.76, 19.14], [0.31, 2.57, 19.34], [-0.09, 4.9, 19.7], [-3.1, 9.65, 20.04], [4.49, 5.24, 20.24], [-1.76, 7.12, 20.46], [2.62, 5.47, 20.69], [-4.15, 7.89, 21.12], [1.24, 2.61, 21.36], [-2.32, 11.46, 22.12], [1.06, 4.57, 22.17], [0.02, 1.22, 22.82], [-5.32, 6.85, 22.71], [-2.92, 8.38, 23.1], [0.35, 3.22, 23.99], [2.39, 4.66, 24.03], [-2.87, 10.47, 24.15], [-3.86, 6.68, 24.36], [-1.34, 6.17, 24.52], [-1.92, 12.04, 6.51], [3.68, 6.56, 6.89], [-2.55, 2.61, 6.79], [1.28, 7.38, 7.93], [1.58, 9.18, 7.99], [-3.79, 4.83, 7.91], [-0.28, 9.51, 8.12], [-6.25, 5.49, 8.34], [4.57, 6.79, 8.78], [-3.11, 2.87, 9.66], [-0.77, 2.38, 9.76], [-2.92, 5.38, 10.16], [-0.88, 4.53, 10.21], [-5.02, 6.01, 10.43], [3.7, 7.33, 11.31], [-0.38, 8.86, 11.46], [1.59, 7.92, 11.57], [-0.39, 11.0, 12.04], [-3.46, 4.23, 12.15], [0.31, 6.64, 12.89], [-0.65, 1.46, 13.1], [-1.04, 3.81, 13.54], [2.33, 8.53, 13.8], [-2.9, 4.09, 14.0], [-2.68, 6.01, 14.19], [-4.76, 4.38, 14.45], [1.27, 6.72, 14.89], [-0.66, 7.9, 15.1], [-2.34, 3.96, 15.84], [-0.93, 9.88, 15.95], [4.51, 6.52, 16.42], [-6.32, 5.68, 16.55], [2.41, 7.17, 16.69], [-0.82, 2.14, 17.54], [0.52, 9.98, 17.69], [-2.93, 2.79, 17.81], [-4.87, 5.78, 18.28], [-2.5, 5.35, 18.39], [1.27, 7.76, 19.14], [-0.68, 8.94, 19.37], [-1.04, 11.27, 19.79], [-2.18, 3.28, 20.02], [-1.94, 5.18, 20.2], [-0.8, 0.79, 20.48], [-3.8, 5.51, 20.64], [2.26, 7.86, 21.1], [0.16, 8.98, 21.48], [-1.22, 5.03, 22.02], [-5.37, 4.71, 22.17], [-1.0, 7.36, 22.57], [1.05, 6.72, 22.59], [-2.11, 2.02, 22.94], [-0.7, 11.03, 24.48], [-3.64, 4.8, 23.4], [-1.84, 3.92, 24.05], [2.29, 6.87, 24.33], [4.45, 6.58, 24.63], [0.34, 2.32, 38.25], [0.47, 4.96, 37.99], [4.42, 7.07, 35.94], [-0.9, 3.37, 35.87], [0.34, 2.31, 33.63], [3.19, 8.13, 33.66], [4.41, 7.07, 31.37], [-0.77, 3.22, 31.37], [0.37, 2.33, 28.97], [3.18, 8.1, 29.15], [4.51, 6.97, 26.56], [-0.93, 3.42, 27.0], [3.06, 5.49, 38.25], [3.2, 8.13, 37.99], [1.7, 3.9, 35.94], [1.83, 6.54, 35.87], [3.06, 5.48, 33.63], [0.47, 4.95, 33.66], [1.69, 3.89, 31.4], [1.83, 6.54, 31.39], [2.98, 5.45, 29.01], [0.51, 4.86, 29.23], [1.33, 3.68, 25.68], [1.7, 6.48, 27.05], [-2.12, 4.43, 38.25], [-1.99, 7.08, 37.99], [1.96, 9.19, 35.94], [-3.36, 5.49, 35.87], [-2.13, 4.43, 33.63], [0.73, 10.24, 33.66], [-3.37, 2.92, 31.41], [-3.54, 5.63, 31.43], [-2.05, 4.54, 29.14], [0.93, 10.02, 29.25], [1.95, 9.12, 26.94], [-3.44, 5.47, 27.13], [0.6, 7.6, 38.25], [0.73, 10.25, 37.99], [-0.76, 6.01, 35.94], [-0.63, 8.66, 35.87], [0.6, 7.6, 33.63], [-2.0, 7.07, 33.66], [-0.86, 5.9, 31.41], [-0.46, 8.5, 31.44], [0.47, 7.43, 29.14], [-2.2, 7.19, 29.25], [-0.91, 6.11, 26.4], [-0.66, 8.61, 27.12], [-4.58, 6.55, 38.25], [-4.45, 9.19, 37.99], [-0.5, 11.3, 35.94], [-5.82, 7.6, 35.87], [-4.59, 6.54, 33.63], [-1.73, 12.36, 33.66], [-0.6, 11.19, 31.4], [-5.83, 7.59, 31.4], [-4.78, 6.36, 29.13], [-1.9, 12.49, 29.17], [-0.51, 11.16, 26.36], [-5.84, 7.55, 26.95], [-1.86, 9.72, 38.25], [-1.73, 12.36, 37.99], [-3.22, 8.13, 35.94], [-3.1, 10.77, 35.87], [-1.86, 9.71, 33.63], [-4.46, 9.18, 33.66], [-3.17, 8.25, 31.4], [-3.25, 10.9, 31.37], [-1.73, 9.86, 29.18], [-4.43, 9.13, 29.24], [-3.31, 8.22, 27.04], [-3.03, 10.76, 27.11]], "largest_force_eV_per_A": 0.041}, "notes_on_the_results": {"warnings": ["The Fermi level has reached r²SCAN's own conduction band, whose carriers hold it back, so the barriers are less sure. The edges are read just behind the relaxed atoms.", "The joined cell has rearranged, moving an atom of O in Y₆WO₁₂ by 1.6 Å and an atom of Ta in TaRu by 1.3 Å, and another search could end elsewhere."]}, "run_times": ["structure search with the learned potential PET-MAD and D3 (186 atoms): 431 s on 16 vCPUs (AMD EPYC).", "r²SCAN+rVV10 potentials and edges of a bulk crystal in our DFT code (19 atoms): 6 s on 16 vCPUs (Intel Xeon).", "HSE06 band edges of a bulk crystal in our DFT code (19 atoms): 8 s on 60 vCPUs (AMD EPYC).", "r²SCAN+rVV10 relaxation of a slab in our DFT code, 7 runs (72 to 186 atoms): 126 to 1,859 s each on 16 vCPUs (AMD EPYC, Intel Xeon).", "r²SCAN+rVV10 single point of a slab in our DFT code, 3 runs (186 atoms): 341 to 575 s each on 60 vCPUs (Intel Xeon).", "r²SCAN+rVV10 single point of a slab in our DFT code, 4 runs (72 to 114 atoms): 127 to 203 s each on 16 vCPUs (AMD EPYC, Intel Xeon)."]}